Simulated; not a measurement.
{"property": "nucleation of a metal on a surface: a small cluster, flat against heaped", "metal": "Al", "atoms": 5, "substrate": "α-cristobalite SiO₂(101) with 2.4 OSiMe₃ and 2.4 OH per nm²", "series": ["Al clusters on α-cristobalite SiO₂(101) with 2.4 OSiMe₃ and 2.4 OH per nm², by the number of atoms", "Clusters of 5 atoms on α-cristobalite SiO₂(101) with 2.4 OSiMe₃ and 2.4 OH per nm², by the metal", "Clusters of 5 Al atoms, by the substrate"], "slab": "The slab was cut from the bulk crystal, with two sheets of tetrahedra. Its lowest layers are held at the bulk's places, and their cut bonds are capped with H. Its top was annealed with the learned potential PET-MAD-S 1.6, and r²SCAN+rVV10 then chose among several forms. SiMe₃ took the place of H in half of the silanols. Its cell has 160 atoms. The groups are crowded, and this is one of several ways to place them.", "method": "Plane-wave PAW DFT, with a dipole correction, a 2×2 k-mesh and 0.03 eV of Gaussian smearing, from which the energies are extrapolated to none. r²SCAN+rVV10 (cutoff 570 eV) chose the structures. PBEsol (510 eV) and rev-vdW-DF2 (510 eV) relaxed those again wherever they give a value, with no wider search. All are on r²SCAN+rVV10's lattice. In the DFT code each final energy had a search for lower electronic states with collinear spins, which doesn't try every magnetic order. There is no spin–orbit, zero-point or thermal term, and no vibrations were calculated. The free atom is in each method's lowest state, which needn't be the real atom's.", "search": "The learned potentials PET-MAD-S v1.6.0 and PET-OMat-S v1.0.0 (with D3) and a third one relaxed 610 random, grown and altered starts, some of them as deep as the lone adatom, and any that split or came within 4.3 Å of its periodic image was dropped. r²SCAN+rVV10 at 450 eV on a 1×1 k-mesh shifted off Γ began to relax 45 of their low structures, and went on with 10, of which 5 had the full settings. A potential also chose some of the relaxations' steps, but every structure here ends on DFT's own forces (at most 0.06 eV/Å, or 0.08 in the other relaxed methods).", "definitions": "A cluster is heaped if an atom sits on top of others, or stands over 1.2 Å above one and clearly further from the slab, so an upright one counts. Any other is called flat, and can be tilted, puckered or even three-dimensional. Either may be a saddle. One under which a bond of the slab has parted counts apart, as reacted. Reactions, alloying and defects weren't searched for. But for their difference, the energies are of the lower of flat and heaped, and a positive binding is a gain.", "known_errors": "This method missed our own marks against measurements. In r²SCAN+rVV10, dimers' binding on metals had a median error of 47% (0.09 eV; always guessing the measured median gives 34%), too strong in 6 of 14, with the right sign in 10 of 11 changes over 0.1 eV. Lone atoms' binding, nearly all on metals, had a median error of 26% (0.53 eV; always guessing the measured median gives 15%), too strong in 21 of 26, with the right sign in 48 of 62 changes over 0.1 eV. Whether the flat cluster of six is the lower gave the observed wetting in 50 of 59 pairs, and wrongly said 'wets' in 9 and 'does not wet' in 0, while guessing that metals alone are wetted gets 50. No nitride, silica or passivated face was among these. A search of twice the effort from another seed, on 25 random pairs of this sort, ended over 0.1 eV lower for 8 of 129 structures and as much higher for 1 (by at most 1.2 eV, or 11% of that one's binding against free atoms). It found 6 forms that the first hadn't, and missed 3. With a denser mesh (and a metal one layer thicker) or a wider sheet, the binding per atom of 12 clusters of four against free atoms moved by at most 0.09 eV (2%). Heaped less flat moved by at most 0.11 eV (10% of its mean size), but for one case whose new search missed the lowest heap, by 2.0 eV.", "doubts": ["Some of these results are doubtful; see the notes after them."], "note": "Its flat form's atoms differ in height by 1.0 Å, so that form isn't a level layer. Its heaped form reaches 3.7 Å deeper than the flat one, into the surface or a hollow of it, and so isn't a mound on top.", "energies_eV": {"heaped less flat, for the whole cluster (positive if flat is lower)": {"r²SCAN+rVV10": -0.44, "PBEsol": -0.29, "rev-vdW-DF2": -0.35}, "binding per atom, against lone adatoms": {"r²SCAN+rVV10": 1.21, "PBEsol": 1.28, "rev-vdW-DF2": 1.06}, "binding of the last atom, against a lone adatom": {"r²SCAN+rVV10": 1.8, "PBEsol": 1.87, "rev-vdW-DF2": 1.62}, "energy per atom over the bulk metal": {"r²SCAN+rVV10": 1.72, "PBEsol": 1.76, "rev-vdW-DF2": 1.5}, "binding per atom, against free atoms": {"r²SCAN+rVV10": 2.02, "PBEsol": 2.05, "rev-vdW-DF2": 1.85}, "binding against two clusters, of 3 and 2 atoms": {"r²SCAN+rVV10": 2.95, "PBEsol": 3.1, "rev-vdW-DF2": 2.69}}, "agreement_on_the_sign": {"heaped less flat, for the whole cluster (positive if flat is lower)": "all 3 methods agree", "binding per atom, against lone adatoms": "all 3 methods agree"}, "reacted_over_the_lowest_intact_in_r²SCAN+rVV10_eV": -1.34, "structures_in_r²SCAN+rVV10": {"surface_cell_ang": [[12.86, 0.0], [-2.05, 12.69]], "flat": {"shape": "three-dimensional", "raised_atoms": 0, "distances_between_neighbours_ang": [2.49, 2.49, 2.5, 2.57, 2.58, 2.77, 2.8], "each_atom's_nearest_in_the_slab_ang": ["H 3.23", "H 3.52", "H 3.21", "H 3.25", "H 3.52"], "heights_over_the_clean_slab's_highest_atom_but_H_ang": [2.56, 3.19, 2.14, 2.72, 2.5], "largest_move_of_a_slab_atom_but_H_ang": 0.31, "atoms'_Hirshfeld_moments_muB": [0.0, 0.1, 0.5, 0.0, 0.5], "moment_of_the_cell_muB": 1.0, "highest_filled_and_lowest_empty_level_on_the_mesh_from_the_vacuum_eV": [-4.74, -3.67], "binding_within_the_cluster_lifted_off_and_frozen_eV": 9.25, "binding_of_that_frozen_cluster_to_the_slab_eV": 0.41, "distance_to_its_periodic_image_ang": 8.6, "atoms_from_its_middle_ang": ["Al -0.42 -1.82 -0.06", "Al 0.85 0.55 0.57", "Al 2.08 -1.35 -0.48", "Al -1.88 0.19 0.10", "Al -0.63 2.43 -0.12"], "nearest_slab_atoms_ang": ["H 1.14 0.50 -2.93", "H -1.63 -0.97 -2.93", "H -2.25 -3.99 -1.65", "H 1.00 4.07 -2.78", "H -0.05 2.88 -3.57", "H 2.55 -0.15 -3.77", "H -0.77 5.23 -2.33", "H -3.91 -0.30 -2.81", "H -0.80 -4.32 -2.60", "H -4.25 1.38 -2.40", "H 1.33 -3.37 -3.48"]}, "heaped": {"shape": "planar", "raised_atoms": 3, "distances_between_neighbours_ang": [2.46, 2.48, 2.54, 2.58, 2.61, 2.67, 2.97], "each_atom's_nearest_in_the_slab_ang": ["H 2.87, H 2.97, H 3.02", "H 3.07, H 3.28, H 3.28", "O 2.00", "H 3.58", "H 3.41"], "heights_over_the_clean_slab's_highest_atom_but_H_ang": [-0.42, 0.15, -1.53, 1.4, 2.06], "largest_move_of_a_slab_atom_but_H_ang": 1.23, "atoms'_Hirshfeld_moments_muB": [-0.1, 0.5, 0.0, 0.2, 0.4], "moment_of_the_cell_muB": 1.0, "highest_filled_and_lowest_empty_level_on_the_mesh_from_the_vacuum_eV": [-4.5, -3.43], "binding_within_the_cluster_lifted_off_and_frozen_eV": 9.21, "binding_of_that_frozen_cluster_to_the_slab_eV": 0.88, "distance_to_its_periodic_image_ang": 9.7, "atoms_from_its_middle_ang": ["Al 1.30 -0.86 -0.76", "Al -2.00 1.56 -0.18", "Al -0.24 0.71 -1.86", "Al -0.31 0.24 1.07", "Al 1.24 -1.65 1.73"], "nearest_slab_atoms_ang": ["O -0.66 1.36 -3.71", "H -1.16 2.19 -3.65", "H 2.40 -1.25 -3.38", "H -0.29 -3.37 -0.93", "H 4.26 -0.34 -0.47", "H 0.06 3.84 -0.32", "H -2.07 -1.72 -2.75", "H -2.91 -1.41 -1.25", "H -2.93 4.45 -1.41", "H 4.16 0.01 -2.20"]}, "reacted": {"shape": "three-dimensional", "distances_between_neighbours_ang": [2.46, 2.47, 2.53, 2.61, 2.65, 2.71, 2.76, 2.98], "each_atom's_nearest_in_the_slab_ang": ["H 3.05, H 3.15, H 3.44", "H 1.61, O 1.98", "H 3.05", "O 1.74", "O 2.05"], "heights_over_the_clean_slab's_highest_atom_but_H_ang": [0.79, -2.03, 0.31, -1.64, -1.98], "slab_bonds_parted": {"H–O": 1}, "largest_move_of_a_slab_atom_but_H_ang": 1.88, "atoms'_Hirshfeld_moments_muB": [0.3, 0.1, 0.1, 0.1, 0.2], "moment_of_the_cell_muB": 1.0, "highest_filled_and_lowest_empty_level_on_the_mesh_from_the_vacuum_eV": [-3.53, -2.6], "distance_to_its_periodic_image_ang": 10.5, "atoms_from_its_middle_ang": ["Al 1.22 -1.17 1.70", "Al 0.83 1.30 -1.12", "Al -0.75 0.34 1.22", "Al 0.26 -1.25 -0.73", "Al -1.57 0.78 -1.07"], "nearest_slab_atoms_ang": ["H 2.26 0.74 -1.59", "O 0.97 -1.81 -2.21", "O 1.26 3.16 -1.68", "O -2.79 1.72 -2.42", "H -1.37 -3.27 -0.27", "H -3.20 2.55 -2.15", "H -0.87 -3.62 -1.93", "H 2.23 2.56 1.22", "O -1.72 0.05 -4.02", "H -0.63 3.34 0.73", "H 3.53 0.61 0.77", "Si 1.49 3.37 -3.31", "Si 1.37 4.28 -0.35", "H 1.16 -4.14 0.68", "Si -2.54 1.41 -4.06", "O 1.60 2.02 -4.16", "Si 1.14 -1.83 -3.79", "C -1.36 -4.04 -1.05"]}}, "lone_adatom": {"binding_against_the_free_atom_eV": {"r²SCAN+rVV10": 0.81, "PBEsol": 0.76, "rev-vdW-DF2": 0.78}, "in_r²SCAN+rVV10": {"each_atom's_nearest_in_the_slab_ang": ["O 2.15"], "heights_over_the_clean_slab's_highest_atom_but_H_ang": [-1.72], "largest_move_of_a_slab_atom_but_H_ang": 0.71, "bader_charge_e": 0.28, "atoms'_Hirshfeld_moments_muB": [0.6], "moment_of_the_cell_muB": 1.0, "highest_filled_and_lowest_empty_level_on_the_mesh_from_the_vacuum_eV": [-2.9, -1.49]}}, "free_atom's_unpaired_electrons": {"r²SCAN+rVV10": 1.0, "PBEsol": 1.0, "rev-vdW-DF2": 1.0, "HSE06+D3(BJ)": 1.0}, "bulk_metal_cohesive_energy_eV": {"r²SCAN+rVV10": 3.74, "PBEsol": 3.81, "rev-vdW-DF2": 3.35}, "clean_slab_in_r²SCAN+rVV10": {"band_edges_from_the_vacuum_on_a_2x2_mesh_through_Gamma_eV": [-6.86, -0.93]}, "other_runs": "Those of the lone adatom, the clean slab and the other references are in this pair's record of two atoms, and each smaller cluster's in its own.", "notes_on_the_results": {"doubts": ["Under the lone adatom, a slab atom over 4.5 Å away moved by 0.6 Å, so its energy may include a change of the surface itself.", "The lone adatom lies 1.7 Å below the slab's highest atom but H, and so in the surface or a hollow of it.", "Under the heaped cluster of 4, a slab atom over 4.5 Å away moved by 1.2 Å, so its energy may include a change of the surface itself.", "An atom of the heaped cluster of 4 lies 1.5 Å below the slab's highest atom but H, and so in the surface or a hollow of it.", "Under the heaped cluster, a slab atom over 4.5 Å away moved by 1.2 Å, so its energy may include a change of the surface itself.", "An atom of the heaped cluster lies 1.5 Å below the slab's highest atom but H, and so in the surface or a hollow of it.", "In r²SCAN+rVV10 the lone adatom has sunk into the surface, while 3 of the 5 atoms of the cluster that the energies use lie over 1.5 Å higher. So its bindings against lone adatoms include the cost of bringing those up, and don't say how atoms bind when they meet on top of the surface.", "With 3, 4 and 5 Al a reacted structure lies lower in r²SCAN+rVV10, so the intact ones that the energies use are only metastable."]}, "run_times": ["relaxations with a learned potential, and not DFT, 5 runs (165 atoms): 1 to 32 s each on one shared H100.", "search for a cluster's structures on the learned potential PET-MAD-S v1.6.0 (165 atoms): 1,197 s on 8 vCPUs (Intel Xeon).", "search for a cluster's structures on the learned potential PET-OMat-S v1.0.0 (165 atoms): 2,274 s on 8 vCPUs (AMD EPYC).", "r²SCAN+rVV10 points of a first look at a cluster, in the DFT code, 12 runs (165 atoms): 12 to 21 s each on one H100.", "r²SCAN+rVV10 points of a first look at a cluster (first steps chosen on PET-MAD-S v1.6.0, corrected to them), in the DFT code, 16 runs (165 atoms): 22 to 40 s each on one H100.", "r²SCAN+rVV10 points of a first look at a cluster (first steps chosen on PET-OMat-S v1.0.0, corrected to them), in the DFT code, 17 runs (165 atoms): 19 to 40 s each on one H100.", "r²SCAN+rVV10 points that relax a cluster, in the DFT code, 8 runs (165 atoms): 14 to 21 s each on one H100.", "r²SCAN+rVV10 points that relax a cluster, with the search for lower states, in the DFT code, 4 runs (165 atoms): 24 to 27 s each on one H100.", "search for a cluster's structures at the lone adatom's depth, on the learned potential PET-MAD-S v1.6.0, 3 runs (165 atoms): 854 to 1,078 s each on 16 vCPUs (AMD EPYC, Intel Xeon).", "search for a cluster's structures at the lone adatom's depth, on the learned potential PET-OMat-S v1.0.0, 3 runs (165 atoms): 437 to 630 s each on 16 vCPUs (AMD EPYC, Intel Xeon).", "r²SCAN+rVV10 points that relax a cluster (first steps chosen on PET-OMat-S v1.0.0, corrected to them), in the DFT code (165 atoms): 103 s on one H100.", "r²SCAN+rVV10 points that relax a cluster (first steps chosen on PET-MAD-S v1.6.0, corrected to them), in the DFT code (165 atoms): 66 s on one H100.", "r²SCAN+rVV10 points that relax a cluster, with the search for lower states (first steps chosen on PET-OMat-S v1.0.0, corrected to them), in the DFT code (165 atoms): 56 s on one H100.", "PBEsol points that relax a cluster, with the search for lower states, in the DFT code, 2 runs (165 atoms): 37 to 53 s each on one H100.", "rev-vdW-DF2 points that relax a cluster, with the search for lower states, in the DFT code, 2 runs (165 atoms): 29 to 46 s each on one H100.", "r²SCAN+rVV10 single points of a cluster lifted off its slab, with the search for lower states, in the DFT code, 2 runs (5 atoms): 11 to 16 s each on one H100."]}